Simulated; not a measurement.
{"series": "Wet etching by OH⁻, with 3 further water molecules: SiH₂ in a ring of SiH₂", "what_changes": "the ring's size", "about": "These values are gathered from the members' own records, and the series may have further members that aren't given here. A pair of members is compared in the methods that have both. The methods disagree on it if two put it in opposite orders, each by more than any stated margin, and it's otherwise too close to tell if one is within that margin. Signs are counted likewise. A percentage is null where the mean size is within the margin. Agreement between methods doesn't show that they're right.", "quantities": [{"quantity": "the free-energy barrier at 25 °C, in kJ/mol, as the largest rise from the separate reactants, their complex or an intermediate", "methods_and_checks": ["Each cluster is a free molecule, whose name gives the bond that breaks after a dash, or as atoms 1 and 2 of its SMILES, and one step's rate isn't a film's etch rate. The functionals' values are def2-TZVPD single points by PySCF 2.15.1, in SMD water unless another continuum is named, on B3LYP-D4's structures, which a learned potential proposed, and with B3LYP-D4's vibrations. Any CCSD(T) is Psi4 1.11's DLPNO, with MP2's correction to the basis limit and ωB97M-V's solvation. The separate reactants are the cluster alone, and the etchant with its waters, each at 1 mol/L but for water, which is pure. Every method's barrier is along the path whose top is the lowest found by ωB97M-V, though it may start from a minimum beside that path, and every method's highest free energy is on that same path, which needn't be the lowest by the other methods. These calculations missed their check against measurements. ωB97M-V's barriers are 13 kJ/mol (17%) off on average for molecules in water, and order 49 of 53 clearly different pairs rightly, but its differences are about as far off as the measured ones are large. Against films' etch rates it's 27 kJ/mol (30%) off for Si, Ge and their compounds, and 44 (54%) too low for metals' oxides. It orders only 24 of 35 clear pairs of films rightly, and wrongly makes nitride faster than silica in dilute HF, and Ge slower than Si in H₂O₂.", "Water's own path also runs in such a bath, so a barrier above water's doesn't mean that this etchant slows the step."], "members": [{"member": "SiH₂–SiH₂ in the ring SiH₂(SiH₂)₃", "note": "Direct.", "ωB97M-V": 52.8, "PBE0-D3(BJ)": 55.3, "r²SCAN-D4": 50.3, "LC-ωPBE-D3(BJ)": 58.4, "CCSD(T)": 57.4, "ωB97M-V in C-PCM": 49.9}, {"member": "SiH₂–SiH₂ in the ring SiH₂(SiH₂)₄", "note": "Associative.", "ωB97M-V": 53.2, "PBE0-D3(BJ)": 54.9, "r²SCAN-D4": 54.2, "LC-ωPBE-D3(BJ)": 68.8, "CCSD(T)": 57.8, "ωB97M-V in C-PCM": 49.7}, {"member": "SiH₂–SiH₂ in the ring SiH₂(SiH₂)₅", "note": "Associative.", "ωB97M-V": 52.5, "PBE0-D3(BJ)": 55.9, "r²SCAN-D4": 53.0, "LC-ωPBE-D3(BJ)": 67.7, "ωB97M-V in C-PCM": 46.2}], "agreement": {"margin": 4.0, "all methods": {"on_each_member's_sign": {"agree": 3, "disagree": 0}, "on_each_pair's_order": {"agree": 0, "disagree": 0, "too_close_to_tell": 3}}, "PBE0-D3(BJ) against ωB97M-V": {"on_each_member's_sign": {"agree": 3, "disagree": 0}, "on_each_pair's_order": {"agree": 0, "disagree": 0, "too_close_to_tell": 3}, "mean_difference": 2.53, "mean_absolute_difference_as_percent_of_the_mean_size": 4.8, "mean_absolute_difference_in_changes_between_members_as_percent_of_their_mean_size": null}, "r²SCAN-D4 against ωB97M-V": {"on_each_member's_sign": {"agree": 3, "disagree": 0}, "on_each_pair's_order": {"agree": 0, "disagree": 0, "too_close_to_tell": 3}, "mean_difference": -0.333, "mean_absolute_difference_as_percent_of_the_mean_size": 2.5, "mean_absolute_difference_in_changes_between_members_as_percent_of_their_mean_size": null}, "LC-ωPBE-D3(BJ) against ωB97M-V": {"on_each_member's_sign": {"agree": 3, "disagree": 0}, "on_each_pair's_order": {"agree": 0, "disagree": 0, "too_close_to_tell": 3}, "mean_difference": 12.1, "mean_absolute_difference_as_percent_of_the_mean_size": 23.0, "mean_absolute_difference_in_changes_between_members_as_percent_of_their_mean_size": null}, "ωB97M-V in C-PCM against ωB97M-V": {"on_each_member's_sign": {"agree": 3, "disagree": 0}, "on_each_pair's_order": {"agree": 0, "disagree": 0, "too_close_to_tell": 3}, "mean_difference": -4.23, "mean_absolute_difference_as_percent_of_the_mean_size": 8.0, "mean_absolute_difference_in_changes_between_members_as_percent_of_their_mean_size": null}, "CCSD(T) against ωB97M-V": {"on_each_member's_sign": {"agree": 2, "disagree": 0}, "on_each_pair's_order": {"agree": 0, "disagree": 0, "too_close_to_tell": 1}, "mean_difference": 4.6, "mean_absolute_difference_as_percent_of_the_mean_size": 8.7, "mean_absolute_difference_in_changes_between_members_as_percent_of_their_mean_size": null}}}, {"quantity": "the path's highest free energy above the separate reactants at 25 °C, in kJ/mol", "methods_and_checks": ["Each cluster is a free molecule, whose name gives the bond that breaks after a dash, or as atoms 1 and 2 of its SMILES, and one step's rate isn't a film's etch rate. The functionals' values are def2-TZVPD single points by PySCF 2.15.1, in SMD water unless another continuum is named, on B3LYP-D4's structures, which a learned potential proposed, and with B3LYP-D4's vibrations. Any CCSD(T) is Psi4 1.11's DLPNO, with MP2's correction to the basis limit and ωB97M-V's solvation. The separate reactants are the cluster alone, and the etchant with its waters, each at 1 mol/L but for water, which is pure. Every method's barrier is along the path whose top is the lowest found by ωB97M-V, though it may start from a minimum beside that path, and every method's highest free energy is on that same path, which needn't be the lowest by the other methods. These calculations missed their check against measurements. ωB97M-V's barriers are 13 kJ/mol (17%) off on average for molecules in water, and order 49 of 53 clearly different pairs rightly, but its differences are about as far off as the measured ones are large. Against films' etch rates it's 27 kJ/mol (30%) off for Si, Ge and their compounds, and 44 (54%) too low for metals' oxides. It orders only 24 of 35 clear pairs of films rightly, and wrongly makes nitride faster than silica in dilute HF, and Ge slower than Si in H₂O₂.", "Water's own path also runs in such a bath, so a barrier above water's doesn't mean that this etchant slows the step."], "members": [{"member": "SiH₂–SiH₂ in the ring SiH₂(SiH₂)₃", "ωB97M-V": 52.8, "PBE0-D3(BJ)": 55.3, "r²SCAN-D4": 50.3, "LC-ωPBE-D3(BJ)": 58.4, "CCSD(T)": 57.4, "ωB97M-V in C-PCM": 49.9}, {"member": "SiH₂–SiH₂ in the ring SiH₂(SiH₂)₄", "ωB97M-V": 53.2, "PBE0-D3(BJ)": 54.9, "r²SCAN-D4": 54.2, "LC-ωPBE-D3(BJ)": 68.8, "CCSD(T)": 57.8, "ωB97M-V in C-PCM": 49.7}, {"member": "SiH₂–SiH₂ in the ring SiH₂(SiH₂)₅", "ωB97M-V": 52.5, "PBE0-D3(BJ)": 55.9, "r²SCAN-D4": 53.0, "LC-ωPBE-D3(BJ)": 67.7, "ωB97M-V in C-PCM": 46.2}], "agreement": {"margin": 4.0, "all methods": {"on_each_member's_sign": {"agree": 3, "disagree": 0}, "on_each_pair's_order": {"agree": 0, "disagree": 0, "too_close_to_tell": 3}}, "PBE0-D3(BJ) against ωB97M-V": {"on_each_member's_sign": {"agree": 3, "disagree": 0}, "on_each_pair's_order": {"agree": 0, "disagree": 0, "too_close_to_tell": 3}, "mean_difference": 2.53, "mean_absolute_difference_as_percent_of_the_mean_size": 4.8, "mean_absolute_difference_in_changes_between_members_as_percent_of_their_mean_size": null}, "r²SCAN-D4 against ωB97M-V": {"on_each_member's_sign": {"agree": 3, "disagree": 0}, "on_each_pair's_order": {"agree": 0, "disagree": 0, "too_close_to_tell": 3}, "mean_difference": -0.333, "mean_absolute_difference_as_percent_of_the_mean_size": 2.5, "mean_absolute_difference_in_changes_between_members_as_percent_of_their_mean_size": null}, "LC-ωPBE-D3(BJ) against ωB97M-V": {"on_each_member's_sign": {"agree": 3, "disagree": 0}, "on_each_pair's_order": {"agree": 0, "disagree": 0, "too_close_to_tell": 3}, "mean_difference": 12.1, "mean_absolute_difference_as_percent_of_the_mean_size": 23.0, "mean_absolute_difference_in_changes_between_members_as_percent_of_their_mean_size": null}, "ωB97M-V in C-PCM against ωB97M-V": {"on_each_member's_sign": {"agree": 3, "disagree": 0}, "on_each_pair's_order": {"agree": 0, "disagree": 0, "too_close_to_tell": 3}, "mean_difference": -4.23, "mean_absolute_difference_as_percent_of_the_mean_size": 8.0, "mean_absolute_difference_in_changes_between_members_as_percent_of_their_mean_size": null}, "CCSD(T) against ωB97M-V": {"on_each_member's_sign": {"agree": 2, "disagree": 0}, "on_each_pair's_order": {"agree": 0, "disagree": 0, "too_close_to_tell": 1}, "mean_difference": 4.6, "mean_absolute_difference_as_percent_of_the_mean_size": 8.7, "mean_absolute_difference_in_changes_between_members_as_percent_of_their_mean_size": null}}}]}